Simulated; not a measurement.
{"property": "local vibrational modes of a defect", "host": "β-Ga₂O₃", "formula": "Ga2O3", "defect": "Be on a site of Ga paired with an interstitial H", "symbol": "Be_Ga–H_i", "charge": "+1", "space_group_of_the_host": "C2/m", "series": ["Local modes of an interstitial H paired with another defect, in β-Ga₂O₃", "Local modes of Be_Ga–H_i in β-Ga₂O₃, by charge", "Local modes of Be_Ga–H_i(+1) across hosts"], "method": "Every value is calculated by DFT, and not measured, in the plane-wave PAW program VASP 6.6.1, and is in the meta-GGA r²SCAN unless it's under another method's name. The cell has 80 sites, on the lattice of r²SCAN in our DFT code, with one mean-value k-point, a cutoff of 500 eV and the PAW files Be, Ga_d_GW, H_GW and O_GW_new. Its charge has a uniform background, and its forces no correction for that. Each run began with a rough one in PBEsol, from neutral atoms, whose mismatch in charge can set off a BRMIX warning there. The form and spin that it starts from were the lowest at this charge in HSE06, in a search of many sites, shapes and spins in our DFT code, on an earlier build, in which this charge is stable for some Fermi levels. That leaves out states whose carrier spreads into the host's bands. Such a search misses a lower form in about 4% of cases. r²SCAN relaxed that start, and moved each light atom (H#1 and Be#2) by ±0.02 Å along three axes. The other force constants began as the perfect supercell's in r²SCAN, with guessed springs for new bonds. Those that a local mode needs were then calculated, by further moves along it, until at least 95% of it lay along calculated moves. That analysis is by our own code. To compare methods, the screened hybrid HSE06 and the GGAs PBEsol and RPBE were each set to relax the defect in that cell, and to move it there along the highest of those modes, up to three (only the highest of a degenerate set), allowing for a small change in their shape. All keep that one lattice. Each method's own would change its values. A stretch's anharmonic levels solve Schrödinger's equation on r²SCAN's curve along that mode alone. That leaves out its coupling to bends, rotation and the neighbours' own motion, which matters most for H between two atoms or in a strong hydrogen bond. There is no dispersion term, spin–orbit coupling, temperature or zero-point expansion of the lattice.", "lab_check": "For modes of H, r²SCAN passed a check against 43 measured lines, mostly stretches, in Si, Ge, III–V and II–VI compounds and oxides. Taking the anharmonic fundamental where one is given, it was 3.3% off on average and 12% at worst, and its changes between defects in one host were 15% off, with the right sign in all 61 that were over 3%. Ten of those stretches have only a harmonic value, which was 5% too high on average. With the same anharmonic shifts, HSE06 was about 4% off (mostly too high), PBEsol 6% (mostly too low) and RPBE 3%. For modes of heavier atoms, r²SCAN passed a check against 45 measured lines in semiconductors, with none in an oxide. It found no mode for one. Its harmonic values of the rest were 2.0% off on average and 9% at worst, and its changes between defects in one host were 8% off, with the right sign in 269 of the 270 that were over 3%. HSE06 was about 2% off, and PBEsol and RPBE 3 to 4% too low. Over both H and heavier atoms, 45 isotope shifts were 4.6% off. Most of the measured lines were read in abstracts, reviews and tables, and no mode in a gap of the host's bands was among them.", "known_error": "In 95 defects in oxides, nitrides and other crystals with wide gaps, a cell of about twice this size changed local modes by 0.5% on average and 2.6% at most, but for one that relaxed otherwise. A 2×2×2 k-mesh changed those of about 120 defects by 0.2% on average and 3% at most. Harder PAW files at 950 eV changed 115 defects' modes by 0.5% on average and 7% at most. Moving every atom changed three defects' by at most 0.2%. A mode near a band's edge can count as local in one cell and not in another, and one can be missed if it's weakly localised, above all in a gap, or if it lies mostly on a displaced neighbour. Under 1,000 cm⁻¹ HSE06's values, which come from its forces, are now and then rough. ", "definitions": "A local mode here lies outside the perfect crystal's phonon bands (over 1% above their top, or in a gap and 2.5% clear of them), and has at least 30% of its kinetic energy on the light atoms and their neighbours. The defect's other atoms may have modes of their own, which are given apart, and only where they were calculated and lie over 2% above the bands. The point group is that of the atoms within about 3 Å of the defect, to 0.05 Å. Modes that it makes degenerate are given as one, at their mean, since the cell's shape and its k-points can split them, and can lower the point group too. Wavenumbers are harmonic unless they're called anharmonic, and are for each element's commonest isotope. Whether a mode shows in infrared absorption or Raman scattering isn't calculated. A light atom's force constants and own wavenumbers are with every other atom held, along its three principal axes, and aren't lines of a spectrum. Its quartiles are those of the wavenumbers among which its kinetic energy along that axis is shared once all atoms move. Inside the host's bands these are rough, since they rest mostly on the perfect crystal's force constants, and are no sharp lines. A small v is a vacancy.", "notes": ["In the search this charge was not stable in r²SCAN, so it may not occur in equilibrium.", "In r²SCAN an empty level lies only 0.23 eV above a filled one of the same spin, which can soften its modes too much.", "PBEsol has no values, as by our test it relaxed to another structure, or put the unpaired electrons elsewhere.", "RPBE has no values, as by our test it relaxed to another structure, or put the unpaired electrons elsewhere."], "structure_in_r²SCAN": {"shape": "One H lies between the sites, with 1 O at 0.97 Å. One Be lies on a 4-fold site of Ga, with 4 O at 1.59 to 1.83 Å. Those two atoms are 2.15 Å apart.", "point_group": "C1", "atoms_Å": {"H#1": "0.000 0.000 0.000", "Be#2": "-1.456 -0.148 -1.581", "O#3": "-0.953 -0.057 0.179", "O#4": "-2.344 -1.458 -1.669", "O#5": "-0.137 -0.087 -2.595", "O#6": "-2.319 1.302 -1.768", "O#7": "1.465 1.413 -0.779", "O#8": "-1.862 1.447 -4.231"}, "largest_force_left_eV/Å": 0.008}, "electrons_in_r²SCAN": {"net_spin_μB": 1, "moments_in_the_atoms'_spheres_μB": {"O#6": 0.48, "O#8": 0.26}, "least_gap_within_one_spin_at_the_k_point_eV": 0.23, "energies_of_other_net_spins_above_it_unrelaxed_eV": {"3 μB": 3.94}}, "top_of_the_host's_phonon_bands_in_r²SCAN": "809 cm⁻¹, from the force constants of a perfect cell of 170 sites. Those lack the long-range field of the longest longitudinal optical waves, which may lie higher, or in a gap. Without that field a gap among the optical bands can also close, and a mode in it then isn't listed.", "local_modes": [{"r²SCAN_wavenumber_cm⁻¹": 3649, "degeneracy": 1, "lies": "351% above the host's phonon bands", "motion": "It mainly stretches O#3–H#1.", "shares_of_its_kinetic_energy": {"H#1": 0.94, "O#3": 0.06}, "moves_for_a_longest_of_1": {"H#1": "0.99 0.05 -0.16", "O#3": "-0.06 0.00 0.01"}, "changes_of_bonds_with_those_moves": {"H#1–O#3": 1.06}, "isotopes_in_r²SCAN": [{"change": "D in place of H at H#1", "wavenumber_cm⁻¹": 2653, "shift_cm⁻¹": -995.8, "ratio_of_H's_to_D's": 1.375}, {"change": "¹⁸O in place of ¹⁶O at O#3", "wavenumber_cm⁻¹": 3638, "shift_cm⁻¹": -11.4}], "anharmonic_in_r²SCAN": {"fundamental_cm⁻¹": 3477, "change_from_the_harmonic_%": -4.7, "first_overtone_cm⁻¹": 6777, "fundamental_with_D_cm⁻¹": 2563, "ratio_of_H's_to_D's": 1.357, "change_in_O#3–H#1_in_Å_and_energy_in_eV": ["-0.251 2.904", "-0.126 0.500", "0.000 0.000", "0.126 0.276", "0.251 0.849", "0.377 1.488", "0.502 2.087"]}, "by_method_cm⁻¹": {"r²SCAN": 3649, "HSE06": 3720}, "methods'_range_as_%_of_their_mean": 1.9}, {"r²SCAN_wavenumber_cm⁻¹": 1008, "degeneracy": 1, "lies": "25% above the host's phonon bands", "motion": "H#1 moves across its bond to O#3: a bend, or wag.", "shares_of_its_kinetic_energy": {"H#1": 0.87, "Be#2": 0.08, "O#3": 0.03}, "moves_for_a_longest_of_1": {"H#1": "-0.17 -0.08 -0.98", "Be#2": "0.09 0.03 0.01"}, "isotopes_in_r²SCAN": [{"change": "D in place of H at H#1", "no_value": "It then mixes with other modes, or no longer counts as local."}, {"change": "¹⁸O in place of ¹⁶O at O#3", "wavenumber_cm⁻¹": 1006, "shift_cm⁻¹": -1.8}], "by_method_cm⁻¹": {"r²SCAN": 1008, "HSE06": 1024}, "methods'_range_as_%_of_their_mean": 1.6}, {"r²SCAN_wavenumber_cm⁻¹": 825, "degeneracy": 1, "lies": "2% above the host's phonon bands, but so near them that the longest longitudinal optical waves, which the cell lacks, may reach it", "motion": "It mainly stretches O#4–Be#2.", "shares_of_its_kinetic_energy": {"Be#2": 0.52, "O#4": 0.23, "H#1": 0.06}, "moves_for_a_longest_of_1": {"H#1": "0.08 0.53 0.82", "Be#2": "0.53 0.85 -0.05", "O#3": "-0.03 -0.07 -0.02", "O#4": "-0.22 -0.44 -0.01", "O#5": "-0.09 -0.07 0.05", "O#6": "-0.05 -0.09 -0.01"}, "changes_of_bonds_with_those_moves": {"Be#2–O#4": 1.48, "Be#2–O#5": -0.58, "Be#2–O#6": -0.52, "Be#2–O#3": -0.17}, "isotopes_in_r²SCAN": [{"change": "D in place of H at H#1", "no_value": "It then mixes with other modes, or no longer counts as local."}, {"change": "¹⁸O in place of ¹⁶O at O#4", "no_value": "It then mixes with other modes, or no longer counts as local."}], "by_method_cm⁻¹": {"r²SCAN": 825, "HSE06": 843}, "methods'_range_as_%_of_their_mean": 2.3}], "light_atoms_in_r²SCAN": [{"atom": "H#1", "neighbours_Å": {"O#3": 0.971}, "nearest_N_O_or_F_that_it_faces": "O#7, at 2.18 Å from it and 2.99 Å from O#3, with an angle of 140° at the H", "principal_axes": [{"axis": "-0.99 -0.05 0.16", "force_constant_eV/Å²": 46.6, "own_wavenumber_cm⁻¹": 3546, "quartiles_cm⁻¹": [3650, 3650, 3650]}, {"axis": "-0.16 -0.09 -0.98", "force_constant_eV/Å²": 3.47, "own_wavenumber_cm⁻¹": 967, "quartiles_cm⁻¹": [1010, 1010, 1010]}, {"axis": "-0.06 0.99 -0.08", "force_constant_eV/Å²": 1.25, "own_wavenumber_cm⁻¹": 581, "quartiles_cm⁻¹": [460, 640, 670]}], "harmonic_zero_point_energy_saved_by_D_meV": 90}, {"atom": "Be#2", "neighbours_Å": {"O#4": 1.585, "O#5": 1.665, "O#6": 1.698, "O#3": 1.832}, "principal_axes": [{"axis": "-0.60 -0.80 0.03", "force_constant_eV/Å²": 17.6, "own_wavenumber_cm⁻¹": 728, "quartiles_cm⁻¹": [540, 820, 820]}, {"axis": "-0.78 0.60 0.15", "force_constant_eV/Å²": 10.5, "own_wavenumber_cm⁻¹": 564, "quartiles_cm⁻¹": [460, 580, 630]}, {"axis": "0.14 -0.07 0.99", "force_constant_eV/Å²": 7.31, "own_wavenumber_cm⁻¹": 470, "quartiles_cm⁻¹": [350, 470, 540]}]}], "bonds_by_method_Å": {"H#1–O#3": {"r²SCAN": 0.971, "HSE06": 0.967}, "H#1···O#7": {"r²SCAN": 2.179, "HSE06": 2.158}, "Be#2–O#4": {"r²SCAN": 1.585, "HSE06": 1.582}}, "host_crystal": {"primitive_cell_Å": ["0.0000 3.0398 0.0000", "-1.3888 0.0000 5.6410", "6.1283 -1.5199 0.0022"], "supercell_matrices": {"80 sites": [[-1, 1, -1], [2, 0, -1], [-3, -1, -1]]}}, "run_times": ["r²SCAN relaxation, force constants and local modes, in VASP, in the small cell (81 atoms): 6,499 s on 16 vCPUs (Intel Xeon).", "HSE06 relaxation and displacements, in VASP, in the small cell (81 atoms): 6,108 s on 32 vCPUs (AMD EPYC).", "PBEsol relaxation and displacements, in VASP, in the small cell (81 atoms): 1,702 s on 16 vCPUs (AMD EPYC).", "RPBE relaxation and displacements, in VASP, in the small cell (81 atoms): 1,732 s on 16 vCPUs (AMD EPYC).", "r²SCAN single point at another spin, in VASP, in the small cell (81 atoms): 376 s on 16 vCPUs (AMD EPYC)."]}